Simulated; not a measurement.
{"material": "Fdd2 Au₂O₃(100) on P6₃/mmc WSe₂(0001)", "family": "junctions of semiconductors and insulators", "design": {"substrate": "WSe2", "film": "Au2O3", "fit": 1}, "method": "One abrupt interface between two stoichiometric slabs in vacuum, at 0 K, with the film strained to the substrate. Indices are on the axes of each space group's standard setting. Each crystal was relaxed beforehand in r²SCAN+rVV10 in VASP. The learned potential PET-MAD ranked its faces and endings, and with D3 chose the arrangement, and but for magnetic metals and some other magnets set the film's thinning and inner displacements and each slab's far face, which DFT holds as they are. r²SCAN+rVV10 in our DFT code (PAW, 480 eV, dipole correction) relaxed up to 6 Å on each side of the interface, and the same atoms of each slab alone, for up to three pairs of endings. The values are those of the pair with the highest work of separation less the cost of its two cuts, which is the potential's less what the bare slabs gain in DFT. Band edges are those of the unstrained bulk crystals in HSE06, plus any spin–orbit shift from r²SCAN in VASP, lined up by the atoms' potentials in each slab's middle, and followed to the interface along any field there.", "check_against_measurements": {"summary": "The valence offsets were compared with published measurements on 103 pairs, whatever face was measured, and the conduction offsets on 40, many of them derived from measured gaps. They were 0.91 and 0.93 eV off (root mean square). Half of the valence offsets were within 0.38 eV, but 19 missed by over 1 eV, and the worst by 3.9 eV. Sorted afterwards, those with a face that is said to be made neutral by a partly filled plane, or with a warning of a field, did no better than predicting no change, and those with a gap of over 6 eV were about 1.2 eV off. The work and the dipole are unchecked. About a fifth of the library was added after this comparison: most of its magnets, ordered alloys and semimetals, every crystal of over 24 atoms, and those with Pr, Nd or a noble gas.", "properties": {"valence offset": {"bar": "missed, with a mean error in a change of 0.92 eV, against a bar of 0.35 and 1.76 for predicting no change", "least_change_taken_as_resolved": "0.95 eV"}, "conduction offset": {"bar": "missed, with a mean error in a change of 0.70 eV, against a bar of 0.35 and 1.42 for predicting no change", "least_change_taken_as_resolved": "0.95 eV"}}}, "known_limit": "Our DFT code often warns that a k-mesh, which is shifted off Γ, lacks the crystal's symmetry. For 107 bulk crystals with that warning, the HSE06 gaps were within 0.1 eV of VASP's. Its effect on the slabs is untested.", "warnings": ["Nothing tests how far the two crystals would react in time, or whether this interface could be grown. Other faces, endings or oxygen contents can give very different values."], "caution": "Some of these results are doubtful; see the notes after them.", "substrate": {"formula": "WSe2", "space_group": "P6_3/mmc", "lattice_lengths_A": [3.299, 3.299, 13.083], "face": "(0001)", "cells_in_the_ending": 1, "outer_planes_before_relaxing": "Se, W at 1.7 Å", "on_the_relaxed_bare_face": "each element's outermost atom lies at a depth of 0.0 Å for Se and 1.7 Å for W", "hse06_gap_eV": 1.42, "r2scan_rvv10_gap_without_spin_orbit_coupling_eV": 1.12, "spin_orbit_coupling_included": true, "bare_ionisation_energy_eV": 5.12, "bare_electron_affinity_eV": 3.7}, "film": {"formula": "Au2O3", "space_group": "Fdd2", "lattice_lengths_A": [10.542, 12.862, 3.847], "face": "(100)", "cells_in_the_ending": 1, "outer_planes_before_relaxing": "Au, O₂ at 1.1 Å, O at 1.4 Å, Au₂ at 2.6 Å (the cut goes through a plane of Au₂, and leaves it partly filled, with Au)", "on_the_relaxed_bare_face": "each element's outermost atom lies at a depth of 0.0 Å for Au and 0.1 Å for O", "note": "The lattice lengths are the unstrained crystal's, and the bare levels the strained film's.", "hse06_gap_eV": 2.5, "r2scan_rvv10_gap_without_spin_orbit_coupling_eV": 1.28, "spin_orbit_coupling_included": true, "bare_ionisation_energy_eV": 7.69, "bare_electron_affinity_eV": 5.19}, "fit": "3 cells of Au₂O₃(100) on 8 of WSe₂(0001), with [013] along [5-4-10], in 75.4 Å² and 231 atoms; the film is strained by +2.6% and −1.0% in the plane and −0.5% along its normal", "values": {"valence_offset_eV": -1.47, "conduction_offset_eV": -0.38, "work_of_separation_J_per_m2": 0.46, "shortest_distance_across_A": 2.88, "interface_dipole_eV": 1.11, "alignment": "staggered (type II), with the lower conduction edge in Au₂O₃ and the higher valence edge in WSe₂"}, "standard_errors": {}, "definitions": {"valence_offset_eV": "The film's valence edge less the substrate's.", "conduction_offset_eV": "The film's conduction edge less the substrate's.", "work_of_separation_J_per_m2": "The energy to part the interface into two relaxed slabs, with the film still strained.", "shortest_distance_across_A": "The shortest distance between an atom of the substrate and one of the film.", "interface_dipole_eV": "How far joining raises the film's levels against the substrate's, from where a common vacuum level puts them."}, "search": ["the learned potential PET-MAD, with D3's dispersion, relaxed 32 placings, and has a work of separation of 0.54 J/m² for this one", "WSe₂ ends, before relaxing and in one cell of its face, in Se, W at 1.7 Å", "Au₂O₃ ends, before relaxing and in one cell of its face, in Au, O₂ at 1.1 Å, O at 1.4 Å, Au₂ at 2.6 Å (the cut goes through a plane of Au₂, and leaves it partly filled, with Au)"], "other_endings": [], "bonding": "shortest distance across 2.88 Å (Au–Se, the film's atom first); contacts within 1.17 times their covalent radii and 0.7 Å of both atoms' shortest: Au–Se 1.3 per nm² at 2.88 Å", "structure": {"cell_A": [[-1.65, 8.572, 0.0], [-8.248, -2.857, 0.0], [0.0, 0.0, 61.44]], "symbols": "Se W Se Se W Se Se W Se Se W Se Se W Se Se W Se Se W Se Se W Se Se W Se Se W Se Se W Se Se W Se Se W Se Se W Se Se W Se Se W Se Se W Se Se W Se Se W Se Se W Se Se W Se Se W Se Se W Se Se W Se Se W Se Se W Se Se W Se Se W Se Se W Se Se W Se Se W Se Se W Se Au O O O Au Au O O O Au Au O O O Au Au O O O Au Au O O O Au Au O O O Au Au O O O Au Au O O O Au Au O O O Au Au O O O Au Au O O O Au Au O O O Au Au O O O Au Au O O O Au Au O O O Au Au O O O Au Au O O O Au Au O O O Au Au O O O Au Au O O O Au Au O O O Au Au O O O Au Au O O O Au Au O O O Au Au O O O Au Au O O O Au Au O O O Au", "substrate_atoms": 96, "positions_from_the_learned_potential_A": [[-4.94, 0.95, 6.82], [-6.59, 1.9, 8.49], [-4.95, 0.95, 10.15], [-6.6, 1.9, 13.46], [-4.95, 0.95, 15.13], [-6.6, 1.9, 16.8], [-4.95, 0.95, 20.01], [-6.6, 1.9, 21.67], [-4.95, 0.95, 23.34], [-6.61, 1.89, 26.64], [-4.97, 0.94, 28.31], [-6.63, 1.89, 29.96], [-6.59, 3.8, 6.82], [-8.24, 4.76, 8.49], [-6.59, 3.8, 10.15], [-8.25, 4.76, 13.46], [-6.6, 3.81, 15.13], [-8.25, 4.76, 16.8], [-6.6, 3.81, 20.01], [-8.25, 4.76, 21.67], [-6.6, 3.81, 23.34], [-8.27, 4.75, 26.64], [-6.62, 3.8, 28.31], [-8.27, 4.75, 29.98], [-1.64, 0.95, 6.82], [-3.3, 1.9, 8.49], [-1.65, 0.95, 10.15], [-3.3, 1.9, 13.46], [-1.65, 0.95, 15.13], [-3.3, 1.9, 16.8], [-1.65, 0.95, 20.01], [-3.3, 1.9, 21.67], [-1.65, 0.95, 23.34], [-3.32, 1.88, 26.64], [-1.68, 0.94, 28.32], [-3.33, 1.89, 29.99], [-3.29, 3.8, 6.82], [-4.95, 4.76, 8.49], [-3.3, 3.8, 10.15], [-4.95, 4.76, 13.46], [-3.3, 3.81, 15.13], [-4.95, 4.76, 16.8], [-3.3, 3.81, 20.01], [-4.95, 4.76, 21.67], [-3.3, 3.81, 23.34], [-4.97, 4.75, 26.64], [-3.33, 3.78, 28.3], [-4.97, 4.73, 29.97], [-4.94, 6.66, 6.82], [-4.95, -0.96, 8.49], [-4.95, 6.66, 10.15], [-4.95, -0.95, 13.46], [-4.95, 6.67, 15.13], [-4.95, -0.95, 16.8], [-4.95, 6.67, 20.01], [-4.95, -0.95, 21.67], [-4.95, 6.67, 23.34], [-4.97, -0.97, 26.66], [-4.96, 6.64, 28.31], [-4.97, -0.98, 29.97], [-6.59, -1.91, 6.82], [-8.24, -0.96, 8.49], [-6.59, -1.91, 10.15], [-8.25, -0.95, 13.46], [-6.6, -1.9, 15.13], [-8.25, -0.95, 16.8], [-6.6, -1.9, 20.01], [-8.25, -0.95, 21.67], [-6.6, -1.9, 23.34], [-8.27, -0.98, 26.65], [-6.63, -1.93, 28.32], [-8.28, -0.97, 29.98], [-8.24, 0.95, 6.82], [-1.65, 4.76, 8.49], [-8.24, 0.95, 10.15], [-1.65, 4.76, 13.46], [-8.25, 0.95, 15.13], [-1.65, 4.76, 16.8], [-8.25, 0.95, 20.01], [-1.65, 4.76, 21.67], [-8.25, 0.95, 23.34], [-1.67, 4.74, 26.63], [-8.27, 0.93, 28.29], [-1.68, 4.74, 29.93], [-1.64, 6.66, 6.82], [-3.3, 7.61, 8.49], [-1.65, 6.66, 10.15], [-3.3, 7.62, 13.46], [-1.65, 6.67, 15.13], [-3.3, 7.62, 16.8], [-1.65, 6.67, 20.01], [-3.3, 7.62, 21.67], [-1.65, 6.67, 23.34], [-3.32, 7.6, 26.65], [-1.66, 6.65, 28.3], [-3.3, 7.6, 29.97], [-0.86, 2.36, 54.62], [-7.94, 1.12, 54.41], [-5.31, 2.64, 54.3], [-2.52, 3.3, 54.04], [-1.94, 4.99, 52.95], [-2.96, 1.6, 52.82], [-6.53, 1.81, 51.8], [-1.2, 3.78, 51.55], [-3.87, 2.71, 51.32], [-8.41, 3.4, 50.32], [-2.61, 3.85, 50.18], [-1.35, 5.06, 49.16], [-3.73, 1.38, 48.94], [-0.78, 2.23, 48.72], [-8.62, 1.09, 47.72], [-4.49, 2.51, 47.54], [-8.2, 2.71, 46.54], [-2.9, 4.71, 46.32], [-2.17, 1.73, 46.1], [-6.75, 2.42, 45.1], [-0.97, 2.9, 44.92], [-7.95, 1.25, 43.92], [-5.38, 2.33, 43.7], [-2.43, 3.18, 43.48], [-2.02, 4.9, 42.48], [-2.84, 1.56, 42.3], [-6.55, 1.76, 41.3], [-1.25, 3.76, 41.08], [-3.82, 2.68, 40.86], [-8.4, 3.37, 39.85], [-2.62, 3.85, 39.68], [-1.35, 5.06, 38.67], [-3.73, 1.38, 38.46], [-0.78, 2.23, 38.24], [-8.61, 1.08, 37.22], [-4.52, 2.51, 37.08], [-8.24, 2.73, 36.07], [-2.9, 4.66, 35.85], [-2.19, 1.68, 35.59], [-6.83, 2.5, 34.58], [-0.99, 2.78, 34.44], [-8.06, 1.27, 33.37], [-5.6, 2.11, 33.08], [-2.25, 3.2, 32.92], [-1.48, 5.06, 32.78], [-7.46, 6.17, 54.62], [-4.64, -0.79, 54.41], [-2.01, 0.74, 54.3], [-7.47, -1.46, 54.04], [-6.89, 0.23, 52.95], [-9.56, 5.41, 52.82], [-3.23, -0.09, 51.8], [-6.15, -0.98, 51.55], [-0.57, 0.8, 51.32], [-5.11, 1.5, 50.32], [-7.56, -0.91, 50.18], [-6.3, 0.3, 49.16], [-2.08, 8.04, 48.94], [-7.38, 6.04, 48.72], [-5.32, -0.82, 47.72], [-1.19, 0.61, 47.54], [-4.9, 0.8, 46.54], [-7.85, -0.05, 46.32], [-8.77, 5.54, 46.1], [-3.45, 0.52, 45.1], [-5.92, -1.87, 44.92], [-4.65, -0.65, 43.92], [-2.08, 0.42, 43.7], [-7.38, -1.58, 43.48], [-6.97, 0.13, 42.48], [-9.44, 5.37, 42.3], [-3.25, -0.15, 41.3], [-6.2, -1.01, 41.08], [-0.52, 0.78, 40.86], [-5.1, 1.47, 39.85], [-7.57, -0.91, 39.68], [-6.3, 0.3, 38.67], [-2.08, 8.04, 38.46], [-7.38, 6.04, 38.24], [-5.31, -0.83, 37.22], [-1.22, 0.61, 37.08], [-4.94, 0.83, 36.07], [-7.84, -0.1, 35.85], [-8.8, 5.49, 35.59], [-3.53, 0.6, 34.57], [-5.96, -1.98, 34.44], [-4.77, -0.63, 33.38], [-2.32, 0.22, 33.06], [-7.2, -1.55, 32.92], [-6.42, 0.3, 32.76], [-4.16, 4.26, 54.62], [-2.99, 5.88, 54.41], [-8.61, 4.55, 54.3], [-5.82, 5.21, 54.04], [-5.24, 6.9, 52.95], [-6.26, 3.51, 52.82], [-1.58, 6.57, 51.8], [-4.5, 5.69, 51.55], [-7.17, 4.61, 51.32], [-1.81, -0.41, 50.32], [-5.91, 5.76, 50.18], [-4.65, 6.97, 49.16], [-7.03, 3.28, 48.94], [-4.08, 4.14, 48.72], [-3.67, 5.85, 47.72], [-7.79, 4.42, 47.54], [-3.25, 7.47, 46.54], [-6.2, 6.61, 46.32], [-5.47, 3.63, 46.1], [-1.8, 7.18, 45.1], [-4.27, 4.8, 44.92], [-3.0, 6.02, 43.92], [-8.68, 4.23, 43.7], [-5.73, 5.09, 43.48], [-5.32, 6.8, 42.48], [-6.14, 3.47, 42.3], [-1.6, 6.52, 41.3], [-4.55, 5.66, 41.08], [-7.12, 4.59, 40.86], [-1.8, -0.44, 39.85], [-5.92, 5.75, 39.68], [-4.65, 6.97, 38.67], [-7.03, 3.28, 38.46], [-4.08, 4.14, 38.24], [-3.67, 5.84, 37.22], [-7.82, 4.41, 37.07], [-3.3, 7.5, 36.08], [-6.2, 6.56, 35.85], [-5.5, 3.58, 35.6], [-1.89, 7.26, 34.58], [-4.31, 4.69, 34.45], [-3.13, 6.02, 33.38], [-8.93, 4.02, 33.07], [-5.6, 5.14, 32.97], [-4.78, 6.97, 32.78]], "relaxed_positions_A": [[-4.94, 0.95, 6.82], [-6.59, 1.9, 8.49], [-4.95, 0.95, 10.15], [-6.6, 1.9, 13.46], [-4.95, 0.95, 15.13], [-6.6, 1.9, 16.8], [-4.95, 0.95, 20.01], [-6.6, 1.9, 21.67], [-4.95, 0.95, 23.34], [-6.61, 1.89, 26.62], [-4.96, 0.94, 28.29], [-6.63, 1.9, 29.94], [-6.59, 3.8, 6.82], [-8.24, 4.76, 8.49], [-6.59, 3.8, 10.15], [-8.25, 4.76, 13.46], [-6.6, 3.81, 15.13], [-8.25, 4.76, 16.8], [-6.6, 3.81, 20.01], [-8.25, 4.76, 21.67], [-6.6, 3.81, 23.34], [-8.26, 4.76, 26.61], [-6.62, 3.81, 28.28], [-8.26, 4.75, 29.97], [-1.64, 0.95, 6.82], [-3.3, 1.9, 8.49], [-1.65, 0.95, 10.15], [-3.3, 1.9, 13.46], [-1.65, 0.95, 15.13], [-3.3, 1.9, 16.8], [-1.65, 0.95, 20.01], [-3.3, 1.9, 21.67], [-1.65, 0.95, 23.34], [-3.32, 1.88, 26.61], [-1.68, 0.95, 28.29], [-3.32, 1.89, 29.98], [-3.29, 3.8, 6.82], [-4.95, 4.76, 8.49], [-3.3, 3.8, 10.15], [-4.95, 4.76, 13.46], [-3.3, 3.81, 15.13], [-4.95, 4.76, 16.8], [-3.3, 3.81, 20.01], [-4.95, 4.76, 21.67], [-3.3, 3.81, 23.34], [-4.97, 4.75, 26.61], [-3.33, 3.78, 28.27], [-4.96, 4.74, 29.95], [-4.94, 6.66, 6.82], [-4.95, -0.96, 8.49], [-4.95, 6.66, 10.15], [-4.95, -0.95, 13.46], [-4.95, 6.67, 15.13], [-4.95, -0.95, 16.8], [-4.95, 6.67, 20.01], [-4.95, -0.95, 21.67], [-4.95, 6.67, 23.34], [-4.97, -0.97, 26.63], [-4.96, 6.64, 28.29], [-4.96, -0.97, 29.95], [-6.59, -1.91, 6.82], [-8.24, -0.96, 8.49], [-6.59, -1.91, 10.15], [-8.25, -0.95, 13.46], [-6.6, -1.9, 15.13], [-8.25, -0.95, 16.8], [-6.6, -1.9, 20.01], [-8.25, -0.95, 21.67], [-6.6, -1.9, 23.34], [-8.27, -0.98, 26.62], [-6.62, -1.92, 28.3], [-8.27, -0.96, 29.96], [-8.24, 0.95, 6.82], [-1.65, 4.76, 8.49], [-8.24, 0.95, 10.15], [-1.65, 4.76, 13.46], [-8.25, 0.95, 15.13], [-1.65, 4.76, 16.8], [-8.25, 0.95, 20.01], [-1.65, 4.76, 21.67], [-8.25, 0.95, 23.34], [-1.67, 4.75, 26.61], [-8.26, 0.93, 28.27], [-1.67, 4.75, 29.9], [-1.64, 6.66, 6.82], [-3.3, 7.61, 8.49], [-1.65, 6.66, 10.15], [-3.3, 7.62, 13.46], [-1.65, 6.67, 15.13], [-3.3, 7.62, 16.8], [-1.65, 6.67, 20.01], [-3.3, 7.62, 21.67], [-1.65, 6.67, 23.34], [-3.32, 7.61, 26.62], [-1.66, 6.67, 28.28], [-3.3, 7.6, 29.95], [-0.86, 2.37, 54.59], [-7.94, 1.12, 54.39], [-5.31, 2.65, 54.28], [-2.52, 3.31, 54.02], [-1.94, 5.0, 52.93], [-2.96, 1.61, 52.8], [-6.53, 1.82, 51.78], [-1.2, 3.79, 51.53], [-3.87, 2.72, 51.3], [-8.41, 3.41, 50.3], [-2.61, 3.86, 50.15], [-1.35, 5.07, 49.14], [-3.73, 1.38, 48.92], [-0.78, 2.24, 48.7], [-8.62, 1.09, 47.7], [-4.49, 2.52, 47.52], [-8.2, 2.72, 46.52], [-2.9, 4.72, 46.3], [-2.17, 1.74, 46.08], [-6.75, 2.43, 45.08], [-0.97, 2.9, 44.9], [-7.95, 1.26, 43.9], [-5.38, 2.34, 43.68], [-2.43, 3.19, 43.46], [-2.02, 4.9, 42.45], [-2.84, 1.57, 42.28], [-6.55, 1.76, 41.28], [-1.25, 3.76, 41.06], [-3.82, 2.69, 40.84], [-8.4, 3.38, 39.83], [-2.62, 3.86, 39.66], [-1.35, 5.07, 38.65], [-3.73, 1.38, 38.43], [-0.78, 2.24, 38.21], [-8.62, 1.09, 37.21], [-4.52, 2.52, 37.06], [-8.24, 2.75, 36.05], [-2.89, 4.68, 35.84], [-2.19, 1.68, 35.58], [-6.83, 2.49, 34.57], [-1.0, 2.79, 34.43], [-8.06, 1.26, 33.38], [-5.61, 2.1, 33.07], [-2.22, 3.18, 32.89], [-1.48, 5.04, 32.76], [-7.46, 6.17, 54.59], [-4.64, -0.78, 54.39], [-2.01, 0.75, 54.28], [-7.47, -1.45, 54.02], [-6.89, 0.24, 52.93], [-9.56, 5.42, 52.8], [-3.23, -0.09, 51.78], [-6.15, -0.97, 51.53], [-0.57, 0.81, 51.3], [-5.11, 1.51, 50.3], [-7.56, -0.9, 50.15], [-6.3, 0.31, 49.14], [-2.08, 8.05, 48.92], [-7.38, 6.05, 48.7], [-5.32, -0.81, 47.7], [-1.19, 0.62, 47.52], [-4.9, 0.81, 46.52], [-7.85, -0.05, 46.3], [-8.77, 5.55, 46.08], [-3.45, 0.52, 45.08], [-5.92, -1.86, 44.9], [-4.65, -0.64, 43.9], [-2.08, 0.43, 43.68], [-7.38, -1.57, 43.46], [-6.97, 0.14, 42.45], [-9.44, 5.38, 42.28], [-3.25, -0.14, 41.28], [-6.2, -1.0, 41.06], [-0.52, 0.78, 40.84], [-5.1, 1.48, 39.83], [-7.57, -0.91, 39.66], [-6.3, 0.31, 38.65], [-2.08, 8.05, 38.43], [-7.38, 6.05, 38.21], [-5.32, -0.82, 37.21], [-1.21, 0.61, 37.05], [-4.94, 0.84, 36.05], [-7.85, -0.07, 35.83], [-8.8, 5.48, 35.57], [-3.53, 0.6, 34.57], [-5.96, -1.97, 34.42], [-4.77, -0.64, 33.39], [-2.34, 0.2, 33.05], [-7.18, -1.57, 32.88], [-6.42, 0.28, 32.76], [-4.16, 4.27, 54.59], [-2.99, 5.89, 54.39], [-8.61, 4.56, 54.28], [-5.82, 5.21, 54.02], [-5.24, 6.9, 52.93], [-6.26, 3.52, 52.8], [-1.58, 6.58, 51.78], [-4.5, 5.7, 51.53], [-7.17, 4.62, 51.3], [-1.81, -0.4, 50.3], [-5.91, 5.77, 50.15], [-4.65, 6.98, 49.14], [-7.03, 3.29, 48.92], [-4.08, 4.15, 48.7], [-3.67, 5.86, 47.7], [-7.79, 4.43, 47.52], [-3.25, 7.48, 46.52], [-6.2, 6.62, 46.3], [-5.47, 3.64, 46.08], [-1.8, 7.19, 45.08], [-4.27, 4.81, 44.9], [-3.0, 6.02, 43.9], [-8.68, 4.24, 43.68], [-5.73, 5.1, 43.46], [-5.32, 6.81, 42.45], [-6.14, 3.47, 42.28], [-1.6, 6.53, 41.28], [-4.55, 5.67, 41.06], [-7.12, 4.59, 40.84], [-1.8, -0.43, 39.83], [-5.92, 5.76, 39.66], [-4.65, 6.98, 38.65], [-7.03, 3.29, 38.43], [-4.08, 4.15, 38.21], [-3.67, 5.85, 37.21], [-7.82, 4.42, 37.05], [-3.28, 7.51, 36.05], [-6.21, 6.59, 35.83], [-5.5, 3.58, 35.59], [-1.89, 7.24, 34.56], [-4.31, 4.69, 34.45], [-3.14, 6.01, 33.39], [-8.95, 4.01, 33.03], [-5.57, 5.12, 32.96], [-4.79, 6.95, 32.81]], "largest_force_eV_per_A": 0.024}, "notes_on_the_results": {"warnings": ["Alone, the slab of Au₂O₃ has states deep in its gap, as a face that isn't fully reconstructed does. Its bare levels, the dipole and the work may therefore be far from a real surface's, and so may the line-up where the crystals hardly bond.", "The joined cell has next to no gap in r²SCAN, so the offsets depend on how the states there are filled."]}, "run_times": ["structure search with the learned potential PET-MAD and D3 (231 atoms): 517 s on 16 vCPUs (Intel Xeon).", "r²SCAN+rVV10 potentials and edges of a bulk crystal in our DFT code, 2 runs (6 to 10 atoms): 6 to 10 s each on 16 vCPUs (AMD EPYC).", "HSE06 band edges of a bulk crystal in our DFT code, 2 runs (6 to 10 atoms): 13 to 15 s each on 16 vCPUs (AMD EPYC).", "r²SCAN+rVV10 relaxation of a slab in our DFT code, 3 runs (96 to 231 atoms): 79 to 1,009 s each on 16 vCPUs (AMD EPYC).", "r²SCAN+rVV10 single point of a slab in our DFT code (231 atoms): 636 s on 60 vCPUs (Intel Xeon).", "r²SCAN+rVV10 single point of a slab in our DFT code, 2 runs (96 to 135 atoms): 145 to 197 s each on 16 vCPUs (AMD EPYC)."]}